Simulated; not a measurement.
{"formula": "Y3Pd4In2", "space_group": "C2/m", "property": "Bader charges", "method": {"name": "r²SCAN, with Bader's analysis of the density", "program": "our DFT code", "known_error": "In our tests on over 100 crystals, our DFT code's and VASP's mean charges of an element differed by 0.01 e in the median, and by about 0.3 e at most, in perchlorates, where our DFT code's match a calculation with all the electrons."}, "notes": ["Sites are numbered by element in the order of the structure's list, and are given only where an element's atoms differ by 0.05 e or more.", "A Bader charge is not an oxidation state: in a salt it's usually smaller, and in an alloy it also counts how the atoms share the space.", "Our own script averages the atoms' charges, and gives any maximum of the density on a bond between two like atoms of a non-metal or metalloid to those atoms.", "Electrons between the atoms, as in an electride, count as an atom's unless the density has a maximum there."], "structure": {"cell": {"a": 9.621, "b": 4.508, "c": 8.946, "beta": 92.95}, "sites": [["Y", "2a", 0, 0, 0], ["Y", "4i", 0.3689, 0, 0.6095], ["Pd", "4i", 0.0777, 0, 0.6308], ["Pd", "4i", 0.2926, 0, 0.9105], ["In", "4i", 0.3279, 0, 0.2152]], "relaxed_in": "r²SCAN", "starting_structure": "a guess, made by putting other elements into a known structure and scaling its cell"}, "values": {"mean_charges_e": {"Y": 1.69, "Pd": -1.24, "In": -0.06}, "charges_of_unlike_sites_e": {"Y1": 1.79, "Y2": 1.64, "Pd1": -1.34, "Pd2": -1.13}, "mean_basin_volumes_Å3": {"Y": 16.3, "Pd": 24.7, "In": 23.0}}, "ground_state": {"method": "r²SCAN", "program": "our DFT code", "energy_above_hull_meV_per_atom": 74, "magnetic_order": "none"}, "run_times": {"this_property": ["Our DFT code, r²SCAN single point with Bader charges (9 atoms, 450 k-points): 12 s on 16 vCPUs (AMD EPYC)."]}}